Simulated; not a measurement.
{"formula": "BaAu11Si", "space_group": "C2/m", "property": "plasma frequency and Fermi velocity", "method": {"name": "r²SCAN", "program": "The DFT code and BoltzTraP2 26.3.1", "known_error": "In our tests on 28 metals, its plasma frequencies missed the measured ones by 13% in the median and were mostly too high, most of all in the magnets Fe and FeSn, at 1.7 and 2.6 times the measured."}, "notes": ["BoltzTraP2 interpolated the bands from 5141 irreducible k-points. The sums over the Fermi surface are at 300 K, without spin–orbit coupling. The plasma frequency is Drude's, unscreened. All electrons are taken to have one mean free path λ, which isn't calculated. Correlations that make electrons heavier are left out."], "values": {"plasma_frequency_eV": 4.13, "rms_fermi_velocity_1e5_m_per_s": 7.14, "resistivity_times_mean_free_path_1e-16_ohm_m2": 21.6, "lowest_plasma_frequency_eV": 3.85, "highest_plasma_frequency_eV": 4.35, "resistivity_times_mean_free_path_along_best_axis_1e-16_ohm_m2": 19.7, "resistivity_times_mean_free_path_along_worst_axis_1e-16_ohm_m2": 24.3}, "structure": {"cell": {"a": 5.527, "b": 13.224, "c": 7.153, "beta": 103.96}, "sites": [["Ba", "2a", 0, 0, 0], ["Au", "2c", 0, 0, 0.5], ["Au", "4e", 0.25, 0.25, 0], ["Au", "8j", 0.0637, 0.3913, 0.2375], ["Au", "8j", 0.12, 0.1837, 0.3479], ["Si", "2d", 0, 0.5, 0.5]], "relaxed_in": "r²SCAN", "starting_structure": "a guess, made by putting other elements into a known structure and scaling its cell"}, "ground_state": {"method": "r²SCAN", "program": "dft", "energy_above_hull_meV_per_atom": 45, "magnetic_order": "none"}, "notes_on_the_results": {"notes": ["The plasma frequency is 4.35 eV at 7° from [10−1], 4.17 along b and 3.85 at 8° from [101], with a root mean square of 4.13. On their own k-mesh, these sums have 0.25 states per eV and atom at the Fermi level.", "The resistivity times λ is 19.7 × 10⁻¹⁶ Ω m² at 17° from [10−1], 21.4 along b and 24.3 at 2° from [101], with a harmonic mean of 21.6."]}, "run_times": {"this_property": ["r²SCAN single point with band energies, 17 runs (13 atoms, 160 k-points): from 19 s (bands at 602 k-points) to 57 s (bands at 734 k-points) on 16 vCPUs, summing to 9.4 min.", "BoltzTraP2, band interpolation and Boltzmann transport, 4 runs (13 atoms, 5 bands): from 8 s (98 irreducible k-points) to 31 s (1,808 irreducible k-points) on 4 vCPUs (AMD EPYC), summing to 59 s.", "BoltzTraP2, band interpolation and Boltzmann transport (13 atoms, 5 bands, 5,141 irreducible k-points): 56 s on 32 vCPUs (AMD EPYC).", "Together these used 3.1 vCPU-hours."]}}